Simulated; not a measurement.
{"material": "F-43m GaSb(110) on Pnnm InS(010)", "family": "junctions of semiconductors and insulators", "design": {"substrate": "InS", "film": "GaSb", "fit": 1}, "method": "One abrupt interface between two stoichiometric slabs in vacuum, at 0 K, with the film strained to the substrate. Indices are on the axes of each space group's standard setting. Each crystal was relaxed beforehand in r²SCAN+rVV10 in VASP. The learned potential PET-MAD ranked its faces and endings, and with D3 chose the arrangement, and but for magnetic metals and some other magnets set the film's thinning and inner displacements and each slab's far face, which DFT holds as they are. r²SCAN+rVV10 in our DFT code (PAW, 480 eV, dipole correction) relaxed up to 6 Å on each side of the interface, and the same atoms of each slab alone, for up to three pairs of endings. The values are those of the pair with the highest work of separation less the cost of its two cuts, which is the potential's less what the bare slabs gain in DFT. Band edges are those of the unstrained bulk crystals in HSE06, plus any spin–orbit shift from r²SCAN in VASP, lined up by the atoms' potentials in each slab's middle, and followed to the interface along any field there.", "check_against_measurements": {"summary": "The valence offsets were compared with published measurements on 103 pairs, whatever face was measured, and the conduction offsets on 40, many of them derived from measured gaps. They were 0.91 and 0.93 eV off (root mean square). Half of the valence offsets were within 0.38 eV, but 19 missed by over 1 eV, and the worst by 3.9 eV. Sorted afterwards, those with a face that is said to be made neutral by a partly filled plane, or with a warning of a field, did no better than predicting no change, and those with a gap of over 6 eV were about 1.2 eV off. The work and the dipole are unchecked. About a fifth of the library was added after this comparison: most of its magnets, ordered alloys and semimetals, every crystal of over 24 atoms, and those with Pr, Nd or a noble gas.", "properties": {"valence offset": {"bar": "missed, with a mean error in a change of 0.92 eV, against a bar of 0.35 and 1.76 for predicting no change", "least_change_taken_as_resolved": "0.95 eV"}, "conduction offset": {"bar": "missed, with a mean error in a change of 0.70 eV, against a bar of 0.35 and 1.42 for predicting no change", "least_change_taken_as_resolved": "0.95 eV"}}}, "known_limit": "Our DFT code often warns that a k-mesh, which is shifted off Γ, lacks the crystal's symmetry. For 107 bulk crystals with that warning, the HSE06 gaps were within 0.1 eV of VASP's. Its effect on the slabs is untested.", "warnings": ["Nothing tests how far the two crystals would react in time, or whether this interface could be grown. Other faces, endings or oxygen contents can give very different values."], "substrate": {"formula": "InS", "space_group": "Pnnm", "lattice_lengths_A": [4.488, 10.7, 3.954], "face": "(010)", "cells_in_the_ending": 1, "outer_planes_before_relaxing": "S, In at 0.4 Å, In at 2.9 Å", "on_the_relaxed_bare_face": "each element's outermost atom lies at a depth of 0.0 Å for S and 1.0 Å for In", "hse06_gap_eV": 1.89, "r2scan_rvv10_gap_without_spin_orbit_coupling_eV": 1.48, "spin_orbit_coupling_included": true, "bare_ionisation_energy_eV": 6.91, "bare_electron_affinity_eV": 5.02}, "film": {"formula": "GaSb", "space_group": "F-43m", "lattice_lengths_A": [6.11, 6.11, 6.11], "face": "(110)", "cells_in_the_ending": 1, "outer_planes_before_relaxing": "GaSb, GaSb at 2.2 Å", "on_the_relaxed_bare_face": "each element's outermost atom lies at a depth of 0.0 Å for Sb and 0.8 Å for Ga", "note": "The lattice lengths are the unstrained crystal's, and the bare levels the strained film's.", "hse06_gap_eV": 0.61, "r2scan_rvv10_gap_without_spin_orbit_coupling_eV": 0.49, "spin_orbit_coupling_included": true, "bare_ionisation_energy_eV": 4.58, "bare_electron_affinity_eV": 3.96}, "fit": "2 cells of GaSb(110) on 3 of InS(010), with [1-10] along [100], in 53.2 Å² and 104 atoms; the film is strained by +3.9% and −2.9% in the plane and +0.6% along its normal", "values": {"valence_offset_eV": 1.2, "conduction_offset_eV": -0.08, "work_of_separation_J_per_m2": 0.86, "shortest_distance_across_A": 2.34, "interface_dipole_eV": -1.14, "alignment": "between types I and II, as the two conduction edges are nearly level"}, "standard_errors": {}, "definitions": {"valence_offset_eV": "The film's valence edge less the substrate's.", "conduction_offset_eV": "The film's conduction edge less the substrate's.", "work_of_separation_J_per_m2": "The energy to part the interface into two relaxed slabs, with the film still strained.", "shortest_distance_across_A": "The shortest distance between an atom of the substrate and one of the film.", "interface_dipole_eV": "How far joining raises the film's levels against the substrate's, from where a common vacuum level puts them."}, "search": ["the learned potential PET-MAD, with D3's dispersion, relaxed 32 placings, and has a work of separation of 0.81 J/m² for this one", "InS ends, before relaxing and in one cell of its face, in S, In at 0.4 Å, In at 2.9 Å", "GaSb ends, before relaxing and in one cell of its face, in GaSb, GaSb at 2.2 Å"], "other_endings": [], "bonding": "shortest distance across 2.34 Å (Ga–S, the film's atom first); contacts within 1.17 times their covalent radii and 0.7 Å of both atoms' shortest: Ga–S 3.8 per nm² at 2.34–2.35 Å, Sb–In 3.8 per nm² at 2.85–2.88 Å", "structure": {"cell_A": [[0.0, 4.488, 0.0], [-11.863, 0.0, 0.0], [0.0, 0.0, 64.0]], "symbols": "S In In S S In In S S In In S S In In S S In In S S In In S S In In S S In In S S In In S S In In S S In In S S In In S S In In S S In In S S In In S Ga Sb Ga Sb Ga Sb Ga Sb Ga Sb Ga Sb Ga Sb Ga Sb Ga Sb Ga Sb Ga Sb Ga Sb Ga Sb Ga Sb Ga Sb Ga Sb Ga Sb Ga Sb Ga Sb Ga Sb Ga Sb Ga Sb", "substrate_atoms": 60, "positions_from_the_learned_potential_A": [[-5.95, 1.84, 7.27], [-7.93, 0.79, 8.26], [-7.91, 3.92, 10.68], [-5.93, 2.33, 11.02], [-7.91, 0.08, 13.12], [-5.93, 1.68, 13.48], [-5.93, 2.8, 16.03], [-7.91, 4.4, 16.39], [-5.93, 2.16, 18.47], [-7.91, 0.56, 18.83], [-7.91, 3.93, 21.38], [-5.93, 2.33, 21.74], [-7.91, 0.08, 23.82], [-5.93, 1.68, 24.18], [-5.93, 2.8, 26.73], [-7.91, 4.4, 27.09], [-5.94, 2.13, 29.21], [-7.9, 0.5, 29.59], [-7.97, 4.08, 32.31], [-6.0, 2.46, 32.78], [-1.99, 1.84, 7.27], [-3.97, 0.79, 8.26], [-3.95, 3.92, 10.68], [-1.98, 2.33, 11.02], [-3.95, 0.08, 13.12], [-1.98, 1.68, 13.48], [-1.98, 2.8, 16.03], [-3.95, 4.4, 16.39], [-1.98, 2.16, 18.47], [-3.95, 0.56, 18.83], [-3.95, 3.93, 21.38], [-1.98, 2.33, 21.74], [-3.95, 0.08, 23.82], [-1.98, 1.68, 24.18], [-1.98, 2.8, 26.73], [-3.95, 4.4, 27.09], [-2.01, 2.18, 29.16], [-3.97, 0.51, 29.55], [-3.82, 3.88, 32.12], [-1.93, 2.26, 32.66], [-9.9, 1.84, 7.27], [-0.02, 0.79, 8.26], [-11.86, 3.92, 10.68], [-9.89, 2.33, 11.02], [0.0, 0.08, 13.12], [-9.89, 1.68, 13.48], [-9.89, 2.8, 16.03], [0.0, 4.4, 16.39], [-9.89, 2.16, 18.47], [0.0, 0.56, 18.83], [0.0, 3.93, 21.38], [-9.89, 2.33, 21.74], [0.0, 0.08, 23.82], [-9.89, 1.68, 24.18], [-9.89, 2.8, 26.73], [0.0, 4.4, 27.09], [-9.85, 2.18, 29.18], [-11.86, 0.68, 29.43], [-0.29, 3.76, 31.72], [-10.18, 2.44, 32.46], [-10.27, 2.45, 55.98], [-9.03, 0.2, 56.73], [-7.78, 0.21, 54.38], [-6.31, 2.45, 54.26], [-10.7, 2.45, 52.1], [-9.24, 0.2, 52.14], [-7.75, 0.2, 49.95], [-6.3, 2.44, 49.95], [-10.72, 2.44, 47.77], [-9.26, 0.2, 47.77], [-7.75, 0.2, 45.6], [-6.3, 2.44, 45.6], [-10.72, 2.44, 43.43], [-9.26, 0.2, 43.43], [-7.75, 0.2, 41.26], [-6.3, 2.44, 41.26], [-10.84, 2.45, 38.99], [-9.4, 0.21, 39.17], [-7.7, 0.19, 37.22], [-6.36, 2.44, 37.2], [-10.27, 2.49, 34.79], [-8.9, 0.25, 34.94], [-4.33, 2.45, 55.98], [-3.1, 0.2, 56.73], [-1.84, 0.21, 54.38], [-0.38, 2.45, 54.26], [-4.77, 2.45, 52.1], [-3.31, 0.2, 52.14], [-1.82, 0.2, 49.95], [-0.36, 2.44, 49.95], [-4.79, 2.44, 47.77], [-3.33, 0.2, 47.77], [-1.82, 0.2, 45.6], [-0.36, 2.44, 45.6], [-4.79, 2.44, 43.43], [-3.33, 0.2, 43.43], [-1.82, 0.2, 41.26], [-0.36, 2.44, 41.26], [-4.66, 2.45, 39.16], [-3.21, 0.2, 39.03], [-1.82, 0.19, 36.7], [-0.34, 2.44, 36.67], [-5.09, 2.52, 34.95], [-3.69, 0.28, 34.82]], "relaxed_positions_A": [[-5.95, 1.84, 7.27], [-7.93, 0.79, 8.26], [-7.91, 3.92, 10.68], [-5.93, 2.33, 11.02], [-7.91, 0.08, 13.12], [-5.93, 1.68, 13.48], [-5.93, 2.8, 16.03], [-7.91, 4.4, 16.39], [-5.93, 2.16, 18.47], [-7.91, 0.56, 18.83], [-7.91, 3.93, 21.38], [-5.93, 2.33, 21.74], [-7.91, 0.08, 23.82], [-5.93, 1.68, 24.18], [-5.93, 2.8, 26.73], [-7.91, 4.4, 27.09], [-5.94, 2.13, 29.2], [-7.89, 0.49, 29.59], [-7.97, 4.07, 32.31], [-6.0, 2.46, 32.78], [-1.99, 1.84, 7.27], [-3.97, 0.79, 8.26], [-3.95, 3.92, 10.68], [-1.98, 2.33, 11.02], [-3.95, 0.08, 13.12], [-1.98, 1.68, 13.48], [-1.98, 2.8, 16.03], [-3.95, 4.4, 16.39], [-1.98, 2.16, 18.47], [-3.95, 0.56, 18.83], [-3.95, 3.93, 21.38], [-1.98, 2.33, 21.74], [-3.95, 0.08, 23.82], [-1.98, 1.68, 24.18], [-1.98, 2.8, 26.73], [-3.95, 4.4, 27.09], [-2.01, 2.18, 29.16], [-3.97, 0.51, 29.55], [-3.81, 3.86, 32.12], [-1.92, 2.25, 32.68], [-9.9, 1.84, 7.27], [-0.02, 0.79, 8.26], [-11.86, 3.92, 10.68], [-9.89, 2.33, 11.02], [0.0, 0.08, 13.12], [-9.89, 1.68, 13.48], [-9.89, 2.8, 16.03], [0.0, 4.4, 16.39], [-9.89, 2.16, 18.47], [0.0, 0.56, 18.83], [0.0, 3.93, 21.38], [-9.89, 2.33, 21.74], [0.0, 0.08, 23.82], [-9.89, 1.68, 24.18], [-9.89, 2.8, 26.73], [0.0, 4.4, 27.09], [-9.84, 2.18, 29.18], [-11.86, 0.69, 29.43], [-0.29, 3.71, 31.68], [-10.16, 2.42, 32.46], [-10.27, 2.45, 55.97], [-9.03, 0.21, 56.72], [-7.78, 0.22, 54.37], [-6.31, 2.46, 54.25], [-10.7, 2.45, 52.09], [-9.24, 0.21, 52.13], [-7.75, 0.2, 49.94], [-6.3, 2.45, 49.94], [-10.72, 2.45, 47.77], [-9.26, 0.2, 47.76], [-7.75, 0.2, 45.59], [-6.3, 2.45, 45.59], [-10.72, 2.45, 43.42], [-9.26, 0.2, 43.42], [-7.75, 0.2, 41.25], [-6.3, 2.45, 41.25], [-10.85, 2.45, 38.99], [-9.42, 0.21, 39.18], [-7.7, 0.19, 37.25], [-6.36, 2.44, 37.21], [-10.27, 2.48, 34.8], [-8.89, 0.24, 34.95], [-4.33, 2.45, 55.97], [-3.1, 0.21, 56.72], [-1.84, 0.22, 54.37], [-0.38, 2.46, 54.25], [-4.77, 2.45, 52.09], [-3.31, 0.21, 52.13], [-1.82, 0.2, 49.94], [-0.36, 2.45, 49.94], [-4.78, 2.45, 47.77], [-3.33, 0.2, 47.76], [-1.82, 0.2, 45.59], [-0.36, 2.45, 45.59], [-4.78, 2.45, 43.42], [-3.33, 0.2, 43.42], [-1.82, 0.2, 41.25], [-0.36, 2.45, 41.25], [-4.64, 2.45, 39.16], [-3.21, 0.21, 39.01], [-1.83, 0.2, 36.69], [-0.35, 2.44, 36.65], [-5.1, 2.52, 34.96], [-3.71, 0.28, 34.82]], "largest_force_eV_per_A": 0.025}, "run_times": ["structure search with the learned potential PET-MAD and D3 (104 atoms): 207 s on 16 vCPUs (AMD EPYC).", "r²SCAN+rVV10 potentials and edges of a bulk crystal in our DFT code, 2 runs (2 to 8 atoms): 4 to 10 s each on 16 vCPUs (AMD EPYC, Intel Xeon).", "HSE06 band edges of a bulk crystal in our DFT code, 2 runs (2 to 8 atoms): 8 s each on 16 vCPUs (AMD EPYC).", "r²SCAN+rVV10 relaxation of a slab in our DFT code, 3 runs (44 to 104 atoms): 76 to 140 s each on 16 vCPUs (AMD EPYC, Intel Xeon).", "r²SCAN+rVV10 single point of a slab in our DFT code, 3 runs (44 to 104 atoms): 34 to 215 s each on 16 vCPUs (AMD EPYC, Intel Xeon)."]}